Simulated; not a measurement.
{"formula": "Tl3AtF2", "space_group": "P2_1/m", "property": "Bader charges", "method": {"name": "r²SCAN+rVV10, with Bader's analysis of the density", "program": "our DFT code", "known_error": "In our tests on over 100 crystals, our DFT code's and VASP's mean charges of an element differed by 0.01 e in the median, and by about 0.3 e at most, in perchlorates, where our DFT code's match a calculation with all the electrons."}, "notes": ["Sites are numbered by element in the order of the structure's list, and are given only where an element's atoms differ by 0.05 e or more.", "A Bader charge is not an oxidation state: in a salt it's usually smaller, and in an alloy it also counts how the atoms share the space.", "Our own script averages the atoms' charges, and gives any maximum of the density on a bond between two like atoms of a non-metal or metalloid to those atoms.", "The values leave out spin–orbit coupling.", "The remaining notes are on the crystal's structure and ground state.", "Nearly all the compounds of At from which the hull is built are copies of like elements' compounds, so a missing competing phase is likelier than usual.", "Spin–orbit coupling, left out unless a result names it, is strong in At. In our r²SCAN tests it raised four astatides' formation energies by 0.2 eV per At atom, lowered KAtF₄'s by as much, and narrowed the astatides' gaps by up to 0.9 eV.", "Without spin–orbit coupling, the gap in r²SCAN+rVV10 of a halide of Tl or Pb is typically about 10% too narrow.", "With spin–orbit coupling a gap in r²SCAN+rVV10 is usually too narrow, so it needn't be nearer the real one than the gap without."], "values": {"mean_charges_e": {"Tl": 0.71, "At": -0.55, "F": -0.79}, "charges_of_unlike_sites_e": {"Tl1": 0.7, "Tl2": 0.77, "Tl3": 0.66}, "mean_basin_volumes_Å3": {"Tl": 29.4, "At": 48.9, "F": 14.7}}, "structure": {"cell": {"a": 7.253, "b": 6.287, "c": 7.385, "beta": 98.66}, "sites": [["Tl", "2e", 0.123, 0.25, 0.4499], ["Tl", "2e", 0.17, 0.25, 0.9354], ["Tl", "2e", 0.6273, 0.25, 0.7978], ["At", "2e", 0.625, 0.25, 0.3219], ["F", "4f", 0.0978, 0.5028, 0.1944]], "relaxed_in": "r²SCAN+rVV10", "starting_structure": "a guess, made by putting other elements into another crystal's structure, with its cell estimated from like compounds, by learned potentials and a fit to DFT's volumes"}, "ground_state": {"method": "r²SCAN+rVV10", "program": "our DFT code", "energy_above_hull_meV_per_atom": 3, "magnetic_order": "none"}, "run_times": {"this_property": ["Our DFT code, r²SCAN+rVV10 single point with Bader charges (12 atoms, 120 k-points): 18 s on 16 vCPUs (Intel Xeon)."]}}